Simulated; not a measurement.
{"formula": "GaSb3(PO4)6", "space_group": "R3", "property": "dielectric response", "method": {"name": "r²SCAN perturbation theory, at 0 K", "program": "dft", "known_error": "In our tests against measurements, in r²SCAN, electronic permittivities of main-group and closed-shell compounds were typically 4% too high (65 crystals), and static ones under 20 were 4% off (85, mostly measured at room temperature)."}, "notes": ["The indices and the reflectance, at normal incidence, hold well below the gap and above the vibrations, and the polarisability is by Clausius and Mossotti's relation. A single permittivity is a mean over directions, and the single index and the reflectance follow from the mean electronic permittivity. The principal indices are listed lowest first, and the birefringence is their spread.", "Tensors have x along a and y in the plane of a and b, and a Born tensor is that of the atom at its site's listed position, with a row for each direction of the field. An element's sites are numbered in the structure's order.", "The listed frequencies are harmonic, at Γ and transverse, with each degenerate set given once. Stability away from Γ wasn't calculated.", "The static permittivity is for a cell that keeps its shape, so it leaves out any part from a piezoelectric strain.", "The values leave out spin–orbit coupling.", "The remaining notes are on the crystal's structure and ground state.", "The gap in r²SCAN is typically 20 to 30% too narrow, by our tests."], "values": {"static_permittivity": 6.45, "electronic_permittivity": 2.79, "ionic_permittivity": 3.67, "refractive_index": 1.67, "principal_refractive_indices": [1.665, 1.671, 1.671], "birefringence": 0.006, "reflectance_below_the_gap": 0.063, "electronic_polarisability_Å3_per_formula_unit": 39.2, "static_permittivity_tensor": [[6.43, 0, 0], [0, 6.43, 0], [0, 0, 6.5]], "electronic_permittivity_tensor": [[2.79, 0, 0], [0, 2.79, 0], [0, 0, 2.77]], "born_charges_e": [{"site": "Ga", "mean": 3.75, "tensor": [[3.72, 0.33, 0], [-0.33, 3.72, 0], [0, 0, 3.83]]}, {"site": "Sb1", "mean": 4.99, "tensor": [[5.08, 0.47, 0], [-0.47, 5.08, 0], [0, 0, 4.83]]}, {"site": "Sb2", "mean": 4.94, "tensor": [[4.98, 0.58, 0], [-0.58, 4.98, 0], [0, 0, 4.84]]}, {"site": "Sb3", "mean": 5.16, "tensor": [[5.05, 0.3, 0], [-0.3, 5.05, 0], [0, 0, 5.38]]}, {"site": "P1", "mean": 3.83, "tensor": [[3.41, -0.58, 0.12], [0.5, 4.14, 0.46], [0.61, 0.11, 3.95]]}, {"site": "P2", "mean": 3.8, "tensor": [[3.91, -0.51, -0.16], [0.77, 3.9, 0.23], [-0.45, 0.93, 3.58]]}, {"site": "O1", "mean": -1.62, "tensor": [[-1.31, 0.39, 0.41], [0.29, -1.56, -0.67], [0.2, -0.59, -2.0]]}, {"site": "O2", "mean": -1.64, "tensor": [[-1.2, 0.39, 0.24], [0.34, -2.39, -0.46], [0.31, -0.67, -1.33]]}, {"site": "O3", "mean": -1.72, "tensor": [[-1.12, 0.29, -0.34], [0.17, -2.01, 0.86], [-0.24, 0.87, -2.03]]}, {"site": "O4", "mean": -1.79, "tensor": [[-1.59, 1.07, -0.43], [0.69, -2.44, 0.62], [-0.43, 0.91, -1.34]]}, {"site": "O5", "mean": -1.83, "tensor": [[-2.03, -0.03, -1.21], [-0.02, -1.0, 0.03], [-0.99, -0.01, -2.47]]}, {"site": "O6", "mean": -1.76, "tensor": [[-1.96, -0.91, 0.34], [-1.07, -2.03, 0.48], [0.62, 0.76, -1.3]]}, {"site": "O7", "mean": -1.74, "tensor": [[-1.59, -0.39, -0.62], [-0.6, -1.59, -0.85], [-0.63, -0.67, -2.05]]}, {"site": "O8", "mean": -1.8, "tensor": [[-1.52, -0.7, -0.36], [-0.94, -2.57, -0.64], [-0.58, -0.82, -1.32]]}], "infrared_active_frequencies_cm-1": [82, 112, 123, 130, 132, 156, 161, 171, 176, 178, 190, 198, 209, 215, 234, 240, 242, 245, 263, 269, 272, 295, 308, 311, 336, 342, 351, 353, 362, 370, 394, 418, 422, 436, 448, 457, 465, 470, 539, 553, 555, 564, 584, 586, 602, 604, 609, 631, 652, 655, 946, 968, 991, 999, 1003, 1007, 1037, 1057, 1060, 1066, 1144, 1180, 1184, 1216, 1222, 1315], "permittivity_that_each_adds": [0.0, 0.04, 0.0, 0.0, 0.01, 0.0, 0.0, 0.1, 0.17, 0.01, 0.0, 0.0, 0.01, 0.52, 0.13, 0.02, 0.3, 0.33, 0.02, 0.01, 0.01, 0.14, 0.07, 0.0, 0.01, 0.06, 0.0, 0.34, 0.17, 0.08, 0.12, 0.02, 0.0, 0.0, 0.03, 0.0, 0.0, 0.04, 0.02, 0.0, 0.0, 0.01, 0.0, 0.04, 0.01, 0.03, 0.02, 0.0, 0.02, 0.0, 0.0, 0.01, 0.04, 0.08, 0.3, 0.15, 0.01, 0.03, 0.01, 0.0, 0.0, 0.0, 0.02, 0.06, 0.03, 0.01], "other_optical_frequencies_cm-1": [], "highest_polar_longitudinal_frequency_cm-1": 1324}, "structure": {"cell": {"a": 8.265, "c": 22.303}, "sites": [["Ga", "3a", 0, 0, 0.0005], ["Sb", "3a", 0, 0, 0.21], ["Sb", "3a", 0, 0, 0.5082], ["Sb", "3a", 0, 0, 0.7161], ["P", "9b", 0.0043, 0.7096, 0.6086], ["P", "9b", 0.0499, 0.3808, 0.7745], ["O", "9b", 0.007, 0.1975, 0.0504], ["O", "9b", 0.0347, 0.8322, 0.9491], ["O", "9b", 0.0833, 0.8608, 0.5587], ["O", "9b", 0.0885, 0.8651, 0.2596], ["O", "9b", 0.1468, 0.6846, 0.334], ["O", "9b", 0.1658, 0.467, 0.4371], ["O", "9b", 0.1926, 0.4424, 0.8269], ["O", "9b", 0.1952, 0.4452, 0.1244]], "relaxed_in": "r²SCAN", "starting_structure": "a guess, made by putting other elements into another crystal's structure, and relaxing or resizing it with learned potentials"}, "ground_state": {"method": "r²SCAN", "program": "dft", "energy_above_hull_meV_per_atom": 0, "magnetic_order": "none"}, "notes_on_the_results": {"notes": ["Of the 3.67 that the ions add to the mean permittivity, 0.52 comes from the vibration at 215 cm⁻¹ (kinetic energy 83% O), 0.34 from that at 353 cm⁻¹ (68% O and 13% P) and 0.33 from that at 245 cm⁻¹ (76% O and 20% Sb). The lowest vibration that adds 0.1 or more is at 171 cm⁻¹ (47% O, 32% Sb and 16% P), and adds 0.10. The polar vibrations' mean frequency, weighted by what each adds and taken over inverse squares, is 285 cm⁻¹. That leaves out those under 171 cm⁻¹, which together add only 0.05.", "The lowest optical vibration's kinetic energy is 85% O, and the highest one's 65% O and 35% P."]}, "run_times": {"this_property": ["r²SCAN DFPT Γ-point phonons, permittivity and Born charges with their ground state (34 atoms, 25 k-points, further k-points of its own for the field's response): 3.7 min on 16 vCPUs (Intel Xeon)."]}}